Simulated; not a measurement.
{"material": "Fm-3m Al(111) on R-3c Al₂O₃(0001)", "family": "metals on semiconductors and insulators", "design": {"substrate": "Al2O3", "film": "Al", "fit": 1}, "method": "One abrupt interface between two stoichiometric slabs in vacuum, at 0 K, with the film strained to the substrate. Indices are on the axes of each space group's standard setting. Each crystal was relaxed beforehand in r²SCAN+rVV10 in VASP. The learned potential PET-MAD ranked its faces and endings, and with D3 chose the arrangement, and but for magnetic metals and some other magnets set the film's thinning and inner displacements and each slab's far face, which DFT holds as they are. r²SCAN+rVV10 in our DFT code (PAW, 480 eV, dipole correction) relaxed up to 6 Å on each side of the interface, and the same atoms of each slab alone, for up to three pairs of endings. The values are those of the pair with the highest work of separation less the cost of its two cuts, which is the potential's less what the bare slabs gain in DFT. Band edges are those of the unstrained bulk crystals in HSE06, plus any spin–orbit shift from r²SCAN in VASP, lined up by the atoms' potentials in each slab's middle, and followed to the interface along any field there.", "check_against_measurements": {"summary": "The barriers were compared with published measurements on 249 pairs, whatever face was measured and with a pair's two barriers related by its measured gap, and were 0.45 eV off for electrons and 0.53 for holes (root mean square), with the largest misses on wide gaps. Their differences between two substrates under one metal beat predicting none, though for electrons only narrowly without the gaps of over 5 eV, but those between two metals on one substrate didn't: they were 0.44 eV off against 0.38, though 70% of those measured at 0.2 eV or more had the right sign. The works were compared with those of 62 pairs, mostly from liquid drops on ceramics or glass and then raised by 28% (the median by which the solid metals' calculated surface energies exceed their liquids' measured surface tensions), and were 0.76 J/m² too high on average, most of all on nitrides, SiC and diamond, and their differences were worse than predicting none (1.04 against 0.54 J/m²). The dipole is unchecked. Where two metals' barriers were calculated to differ by 0.65 eV or more, the measured difference was typically a third of that, so a ranking of metals is the calculation's, and may not hold in real contacts. The 25 electron barriers that were calculated at 0.6 eV or less, with 1.5 eV or more for holes, were 0.5 eV too low on average. About a fifth of the library was added after this comparison: most of its magnets, ordered alloys and semimetals, every crystal of over 24 atoms, and those with Pr, Nd or a noble gas. Eleven electron barriers with those metals, seven of them Cr's, were then 0.77 eV off, or 0.43 without Cr on BN, which was 2.2 eV too low. Three more were stopped unfinished.", "properties": {"electron barrier": {"bar": "missed, with an error in a change of substrate of 0.63 eV, against a bar of 0.40 and 1.31 for predicting no change", "least_change_taken_as_resolved": "0.65 eV"}, "hole barrier": {"bar": "missed, with an error in a change of substrate of 0.80 eV, against a bar of 0.40 and 1.71 for predicting no change", "least_change_taken_as_resolved": "0.8 eV"}}, "failed": {"a barrier's change between two metals on one substrate": "an error of 0.44 eV, against a bar of 0.40 and 0.38 for predicting no change", "work of separation": "an error in a change of 1.04 J/m², against a bar of 0.45 and 0.54 for predicting no change"}}, "known_limit": "Against measurements of liquid metals on crystals with a gap, this method's works of separation did worse than predicting no change. They are those of ideal, clean faces, and can be many times the measured ones, above all on diamond, SiC and nitrides. Our DFT code often warns that a k-mesh, which is shifted off Γ, lacks the crystal's symmetry. For 107 bulk crystals with that warning, the HSE06 gaps were within 0.1 eV of VASP's. Its effect on the slabs is untested.", "warnings": ["Nothing tests how far the two crystals would react in time, or whether this interface could be grown. Other faces, endings or oxygen contents can give very different values."], "substrate": {"formula": "Al2O3", "space_group": "R-3c", "lattice_lengths_A": [4.749, 4.749, 12.952], "face": "(0001)", "cells_in_the_ending": 1, "outer_planes_before_relaxing": "Al, O₃ at 0.8 Å, Al at 1.7 Å, Al at 2.2 Å", "on_the_relaxed_bare_face": "each element's outermost atom lies at a depth of 0.0 Å for Al and 0.2 Å for O", "hse06_gap_eV": 8.2, "r2scan_rvv10_gap_without_spin_orbit_coupling_eV": 7.18, "spin_orbit_coupling_included": false, "bare_ionisation_energy_eV": 7.6, "bare_electron_affinity_eV": -0.6}, "film": {"formula": "Al", "space_group": "Fm-3m", "lattice_lengths_A": [3.978, 3.978, 3.978], "face": "(111)", "cells_in_the_ending": 1, "outer_planes_before_relaxing": "Al, Al at 2.3 Å", "note": "The lattice lengths are the unstrained crystal's, and the bare levels the strained film's.", "bare_work_function_eV": 4.06}, "fit": "3 cells of Al(111) on 1 of Al₂O₃(0001), with [11-2] along [1-210], in 19.5 Å² and 58 atoms; the film is strained by −2.5% and −2.5% in the plane and +2.1% along its normal", "values": {"electron_barrier_eV": 4.1, "hole_barrier_eV": 4.1, "work_of_separation_J_per_m2": 1.05, "shortest_distance_across_A": 2.01, "interface_dipole_eV": 0.56}, "standard_errors": {}, "definitions": {"electron_barrier_eV": "The substrate's conduction edge less the Fermi level.", "hole_barrier_eV": "The Fermi level less the substrate's valence edge.", "work_of_separation_J_per_m2": "The energy to part the interface into two relaxed slabs, with the film still strained.", "shortest_distance_across_A": "The shortest distance between an atom of the substrate and one of the film.", "interface_dipole_eV": "How far joining raises the film's levels against the substrate's, from where a common vacuum level puts them."}, "search": ["the learned potential PET-MAD, with D3's dispersion, relaxed 32 placings, and has a work of separation of 1.19 J/m² for this one", "Al₂O₃ ends, before relaxing and in one cell of its face, in Al, O₃ at 0.8 Å, Al at 1.7 Å, Al at 2.2 Å"], "other_endings": [], "bonding": "shortest distance across 2.01 Å (Al–O, the film's atom first); contacts within 1.17 times their covalent radii and 0.7 Å of both atoms' shortest: Al–O 5.1 per nm² at 2.01 Å, Al–Al 15.4 per nm² at 2.67–2.81 Å", "structure": {"cell_A": [[4.749, 0.0, 0.0], [-2.375, 4.113, 0.0], [0.0, 0.0, 43.2]], "symbols": "Al O O O Al Al O O O Al Al O O O Al Al O O O Al Al O O O Al Al O O O Al Al O O O Al Al O O O Al Al Al Al Al Al Al Al Al Al Al Al Al Al Al Al Al Al Al", "substrate_atoms": 40, "positions_from_the_learned_potential_A": [[0.0, 2.74, 6.65], [0.8, 1.27, 6.84], [3.25, 0.06, 6.84], [3.07, 2.78, 6.84], [2.37, 1.37, 7.73], [2.37, 4.11, 7.99], [1.64, 0.09, 8.99], [3.85, 1.37, 8.99], [1.63, 2.65, 8.99], [0.0, 2.74, 9.87], [2.37, 1.37, 10.32], [0.73, 4.0, 11.17], [-1.45, 2.74, 11.17], [0.73, 1.48, 11.17], [2.37, 4.11, 12.01], [0.0, 2.74, 12.49], [1.65, 2.85, 13.33], [-0.92, 4.11, 13.33], [4.02, 1.26, 13.33], [2.37, 1.37, 14.17], [0.0, 0.0, 14.65], [3.1, 2.63, 15.49], [0.92, 1.37, 15.49], [3.1, 0.11, 15.49], [-0.0, 2.74, 16.32], [2.37, 1.37, 16.81], [-0.73, 1.48, 17.64], [1.45, 2.74, 17.64], [-0.73, 4.0, 17.64], [2.37, 4.11, 18.47], [-0.0, 2.74, 18.96], [0.77, 1.3, 19.8], [0.92, 4.1, 19.82], [3.08, 2.85, 19.82], [2.41, 1.36, 20.76], [0.02, 0.05, 21.07], [1.6, 0.15, 21.9], [3.9, 1.39, 21.87], [1.71, 2.8, 22.18], [-0.06, 2.8, 22.48], [0.43, 2.74, 36.55], [1.22, 1.38, 34.18], [2.0, 2.75, 31.84], [0.42, 2.75, 29.49], [1.19, 1.39, 27.17], [2.07, 2.74, 24.11], [0.43, 0.0, 36.55], [-1.16, 2.75, 34.18], [2.0, 0.01, 31.84], [0.42, 0.01, 29.49], [-1.19, 2.75, 27.11], [2.02, 0.05, 24.88], [2.8, 1.37, 36.55], [3.59, 0.0, 34.18], [-0.37, 1.38, 31.84], [2.79, 1.38, 29.49], [1.2, 4.11, 27.17], [-0.36, 1.35, 24.87]], "relaxed_positions_A": [[0.0, 2.74, 6.65], [0.8, 1.27, 6.84], [3.25, 0.06, 6.84], [3.07, 2.78, 6.84], [2.37, 1.37, 7.73], [2.37, 4.11, 7.99], [1.64, 0.09, 8.99], [3.85, 1.37, 8.99], [1.63, 2.65, 8.99], [0.0, 2.74, 9.87], [2.37, 1.37, 10.32], [0.73, 4.0, 11.17], [-1.45, 2.74, 11.17], [0.73, 1.48, 11.17], [2.37, 4.11, 12.01], [0.0, 2.74, 12.49], [1.65, 2.85, 13.33], [-0.92, 4.11, 13.33], [4.02, 1.26, 13.33], [2.37, 1.37, 14.17], [0.0, 0.0, 14.65], [3.1, 2.63, 15.49], [0.92, 1.37, 15.49], [3.1, 0.11, 15.49], [0.0, 2.74, 16.32], [2.37, 1.37, 16.81], [-0.73, 1.48, 17.64], [1.45, 2.74, 17.64], [-0.73, 4.0, 17.64], [2.38, 4.11, 18.48], [0.0, 2.74, 18.97], [0.77, 1.29, 19.81], [0.93, 4.11, 19.82], [3.09, 2.85, 19.82], [2.41, 1.36, 20.77], [0.02, 0.04, 21.07], [1.61, 0.13, 21.9], [3.91, 1.39, 21.87], [1.71, 2.78, 22.18], [-0.06, 2.79, 22.49], [0.37, 2.74, 36.54], [1.16, 1.37, 34.18], [1.95, 2.75, 31.83], [0.37, 2.75, 29.49], [1.16, 1.4, 27.15], [2.03, 2.74, 24.16], [0.37, -0.0, 36.54], [-1.21, 2.74, 34.18], [1.95, 0.01, 31.83], [0.37, 0.01, 29.49], [-1.24, 2.75, 27.12], [1.96, 0.04, 24.88], [2.75, 1.37, 36.54], [3.54, 0.0, 34.18], [-0.43, 1.38, 31.83], [2.74, 1.38, 29.49], [1.16, 4.11, 27.15], [-0.41, 1.35, 24.87]], "largest_force_eV_per_A": 0.055}, "run_times": ["structure search with the learned potential PET-MAD and D3 (58 atoms): 104 s on 16 vCPUs (Intel Xeon).", "r²SCAN+rVV10 potentials and edges of a bulk crystal in our DFT code (10 atoms): 8 s on 16 vCPUs (AMD EPYC).", "HSE06 band edges of a bulk crystal in our DFT code (10 atoms): 20 s on 16 vCPUs (Intel Xeon).", "r²SCAN+rVV10 relaxation of a slab in our DFT code, 3 runs (18 to 58 atoms): 14 to 67 s each on 16 vCPUs (AMD EPYC).", "r²SCAN+rVV10 single point of a slab in our DFT code, 3 runs (18 to 58 atoms): 10 to 48 s each on 16 vCPUs (AMD EPYC, Intel Xeon)."]}